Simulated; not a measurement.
{"property": "cleavage with guests", "host": "RuAl", "host_structure": "B2", "plane": "(1 1 0)", "guest": "Al on Ru sites", "coverage": "1.99 per nm², which is 1 in 4 of the plane's own cells", "series": ["The cleavage of B2 RuAl on (1 1 0), with guests on Ru sites, 1 in 4 cells", "The cleavage of B2 RuAl on (1 1 0), with Al on Ru sites"], "definition": "The guests lie in an ordered sheet at the cut. The work of separation is the energy to part the crystal at a cut, per unit area, and so is the sum of the two new faces' energies. The rigid one moves the two sides apart with no atom relaxed, and the traction is its slope with the opening. The relaxed work's change for each guest is the guest's energy on the new face less that in the crystal, which is the segregation energy in Rice and Wang's theory of embrittlement. A negative one weakens the crystal. The number of guests is fixed, as in a fast fracture, and every cell is neutral. The relaxed work takes them from their lowest form in the crystal to their lowest on a face, and the rigid one parts the crystal as it has relaxed around them. The rigid values are those of one cut. The cut one layer further along, or one that leaves the guests on the other half, can be weaker. Other defects of the same atoms in the crystal, such as an interstitial guest beside a vacancy, weren't searched, and may be lower. The z axis is the plane's normal, so a slab's upper face is (1 1 0).", "method": "r²SCAN in VASP 6.6.1 (a patched build), on 56 sites that are 14.8 Å thick, in a cell of 7.30 × 7.30 Å at 71°, with about 12.5 Å of vacuum once they're apart. The learned potential PET-MAD ranked the plane's cuts, of which r²SCAN's lowest was taken, and searched the clean faces for a reconstruction in this cell. It then relaxed the guest from the faces' outermost Ru sites, and from each sort of Ru site in the crystal, in 22 relaxations. r²SCAN relaxed the lowest forms, and every value and structure here is DFT's. In the crystal the plane's lattice and the cell's lean were held, and its height relaxed on the coarser mesh, so the traction at no opening isn't quite zero. The guest was given no moment of its own in its relaxations. In the guest's relaxations, the host's own atoms were given moments only on a face whose clean form has some. Proposed forms in which a layer peels off were left out, since in a metastable crystal they begin another phase. So were clean faces on which the search's heat or hard shakes had put an atom on another element's site, or sunk one metal below another, which takes diffusion. The slab's middle, with 8 of its atoms, was held as in the crystal. The rest was relaxed on 12 k-points, and the energy is on 32 k-points, with Methfessel–Paxton smearing of 0.2 eV and, where its faces differ, a dipole correction. A relaxation had that only if the slab has a gap and its two vacuum levels differ by over 1 eV. The closed cell has the same points in the plane, and its cut was opened by lengthening its third vector, with fewer points along that as it opens, which can move the curve's tail by up to 3% of the work. All values are from plane waves to 600 eV and the PAW datasets Ru_sv_GW and Al. Stresses were corrected for the basis's Pulay stress. Moments, parallel on each face, were tried on any d elements among the atoms that lose bonds. A magnetic state is given if it's over 4 meV lower, so where moments are just setting in, a traction can be too high by a few per cent of the peak. PBEsol, RPBE and r²SCAN+rVV10 repeated the key energies, and the traction at r²SCAN's peak, as single points on its structures, strained to their own lattices, but for r²SCAN+rVV10, which is on r²SCAN's. The other functionals had the starting moments of r²SCAN's magnetic states, and tried no others. Bader's charges are from critic2. Neighbours are listed out to 3.15 Å, or to 1.22 times the nearest one's distance if that is more, and gaps are those on the k-mesh. There is no spin–orbit coupling, zero-point motion or temperature.", "known_errors": "Values of this sort haven't been checked against measurements. In a few tests, a finer k-mesh, a thicker slab or single points in a second code, our DFT code, moved a guest's change in the relaxed work by about 0.01 eV, or under 1% of its cell's work. A harder search of 9 random cases moved none by over 0.01 eV. Those forms are included, but a face, or a guest on a site, may have a lower one too. The changes in the rigid work and the traction depend far more on the guest's form, and on how it lies to the cut: with N in AlN, two equally low forms give the first as 0.0 and −1.0 eV. ", "doubts": ["Some of these results are doubtful; see the notes after them."], "change_in_the_relaxed_work_eV_per_guest": {"r2SCAN": -0.99, "PBEsol": -1.17, "RPBE": -0.95, "r2SCAN+rVV10": -1.08}, "agreement_on_that_change": "The methods agree on the sign. They span 0.22 eV, or 21% of their mean size.", "change_in_the_relaxed_work_percent": {"r2SCAN": -6.5, "PBEsol": -7.4, "RPBE": -7.2, "r2SCAN+rVV10": -6.3}, "change_in_the_rigid_work_eV_per_guest": {"r2SCAN": -0.79, "PBEsol": -0.9, "RPBE": -0.74, "r2SCAN+rVV10": -0.87}, "change_in_the_peak_traction_percent": {"r2SCAN": -5.6, "PBEsol": -5.7, "RPBE": -5.5, "r2SCAN+rVV10": -5.6}, "agreement_on_the_traction's_change": "The methods agree on the sign. They span 0.2 percentage points, or 4% of their mean size.", "relaxed_work_of_separation_J_per_m2": {"with_guests": {"r2SCAN": 4.55, "PBEsol": 4.69, "RPBE": 3.83, "r2SCAN+rVV10": 5.09}, "clean": {"r2SCAN": 4.87, "PBEsol": 5.06, "RPBE": 4.12, "r2SCAN+rVV10": 5.44}}, "peak_traction_GPa": {"with_guests": {"r2SCAN": 33.4, "PBEsol": 32.9, "RPBE": 28.4, "r2SCAN+rVV10": 34.6}, "clean": {"r2SCAN": 35.3, "PBEsol": 34.9, "RPBE": 30.1, "r2SCAN+rVV10": 36.6}}, "cut": {"bonds_broken_in_the_cell": "16 Ru–Al of 2.58 Å, 8 Ru–Ru of 2.98 Å, 8 Al–Al of 2.98 Å", "outermost_atoms": "4 Ru + 4 Al on both faces", "gap_between_its_atomic_planes_ang": 2.11}, "perfect_crystal_r2SCAN": {"space_group": "Pm-3m (221)", "conventional_cell_to_which_the_indices_refer": {"a_ang": 2.981}, "atoms": [{"element": "Ru", "neighbours_ang": "8 Al at 2.582, 6 Ru at 2.981", "bader_charge_e": -2.05}, {"element": "Al", "neighbours_ang": "8 Ru at 2.582, 6 Al at 2.981", "bader_charge_e": 2.05}]}, "guest_in_the_crystal_r2SCAN": {"distance_from_the_cut's_middle_ang": 1.06, "neighbours_ang": "4 Al at 2.735, 4 Al at 2.748, 2 Ru at 2.802, 4 Ru at 2.879", "bader_charge_e": 0.88, "expansion_along_the_normal_ang": 0.04, "starts_on_the_coarser_mesh": [{"start": "one of the search's", "ended": "as the one given"}], "structure": {"cell_ang": [[5.962, -4.216, 0.0], [5.962, 4.216, 0.0], [0.0, -2.108, 14.798]], "atoms_ang": ["Ru 0.000 2.038 0.972", "Al -1.560 -0.001 1.189", "Ru 0.000 4.212 3.158", "Al -1.478 2.103 3.148", "Ru 0.000 6.324 5.271", "Al -1.467 4.218 5.306", "Ru 0.000 8.431 7.413", "Al -1.484 6.324 7.378", "Ru 0.000 10.543 9.526", "Al -1.478 8.428 9.533", "Ru 0.000 12.717 11.712", "Al -1.492 10.541 11.635", "Al -1.578 12.506 13.742", "Ru 2.982 2.107 1.069", "Al 1.560 -0.001 1.189", "Ru 2.951 4.216 3.225", "Al 1.478 2.103 3.148", "Ru 2.984 6.323 5.275", "Al 1.467 4.218 5.306", "Ru 2.984 8.432 7.409", "Al 1.484 6.324 7.378", "Ru 2.951 10.539 9.459", "Al 1.478 8.428 9.533", "Ru 2.982 12.648 11.615", "Al 1.492 10.541 11.635", "Ru 2.802 14.755 13.741", "Al 1.578 12.506 13.742", "Ru 5.962 2.174 0.977", "Al 4.470 -0.001 1.049", "Ru 5.962 4.215 3.192", "Al 4.484 2.111 3.151", "Ru 5.962 6.326 5.264", "Al 4.477 4.215 5.306", "Ru 5.962 8.429 7.420", "Al 4.495 6.321 7.378", "Ru 5.962 10.540 9.492", "Al 4.483 8.437 9.536", "Ru 5.962 12.581 11.707", "Al 4.402 10.541 11.495", "Ru 5.962 14.755 13.741", "Al 4.384 12.789 13.740", "Ru 8.942 2.107 1.069", "Al 7.454 -0.001 1.049", "Ru 8.973 4.216 3.225", "Al 7.440 2.111 3.151", "Ru 8.940 6.323 5.275", "Al 7.446 4.215 5.306", "Ru 8.940 8.432 7.409", "Al 7.429 6.321 7.378", "Ru 8.973 10.539 9.459", "Al 7.440 8.437 9.536", "Ru 8.942 12.648 11.615", "Al 7.522 10.541 11.495", "Ru 9.122 14.755 13.741", "Al 7.540 12.789 13.740", "Al 0.000 14.755 13.741"]}}, "guest_on_a_face_r2SCAN": {"face": "upper", "height_over_the_host's_outermost_atom_ang": 0.07, "neighbours_ang": "2 Ru at 2.749, 6 Al at 2.753, 2 Ru at 2.978", "bader_charge_e": 0.73, "moment_muB": 0.0, "work_function_eV": {"upper_face": 4.73, "lower_face": 4.79}, "moment_muB_per_cell": 1.64, "starts_on_the_coarser_mesh": [{"start": "one of the search's", "ended": "as the one given"}], "structure": {"cell_ang": [[5.962, -4.216, 0.0], [5.962, 4.216, 0.0], [0.0, 0.0, 25.1]], "atoms_ang": ["Ru 0.000 2.108 6.250", "Al -1.491 -0.001 6.295", "Ru 0.000 4.214 8.370", "Al -1.490 2.108 8.350", "Ru 0.000 6.323 10.457", "Al -1.488 4.218 10.468", "Ru 0.000 8.431 12.574", "Al -1.490 6.323 12.574", "Ru 0.000 10.539 14.699", "Al -1.480 8.427 14.695", "Ru 0.000 12.682 16.852", "Al -1.505 10.539 16.828", "Al -1.575 12.500 18.879", "Ru 2.981 2.108 6.254", "Al 1.491 -0.001 6.295", "Ru 2.981 4.215 8.374", "Al 1.491 2.108 8.350", "Ru 2.983 6.323 10.456", "Al 1.488 4.218 10.468", "Ru 2.981 8.431 12.574", "Al 1.491 6.323 12.574", "Ru 2.960 10.539 14.665", "Al 1.481 8.427 14.695", "Ru 2.981 12.647 16.771", "Al 1.506 10.539 16.828", "Ru 2.748 14.755 18.920", "Al 1.576 12.500 18.879", "Ru 5.962 2.108 6.246", "Al 4.471 0.000 6.295", "Ru 5.962 4.217 8.370", "Al 4.475 2.108 8.351", "Ru 5.962 6.323 10.453", "Al 4.474 4.213 10.468", "Ru 5.962 8.431 12.574", "Al 4.472 6.323 12.574", "Ru 5.962 10.539 14.683", "Al 4.482 8.435 14.695", "Ru 5.962 12.611 16.852", "Al 4.428 10.539 16.701", "Ru 5.962 14.755 18.915", "Al 4.387 12.793 18.879", "Ru 8.943 2.108 6.254", "Al 7.453 0.000 6.295", "Ru 8.943 4.215 8.374", "Al 7.450 2.108 8.351", "Ru 8.941 6.323 10.456", "Al 7.450 4.213 10.468", "Ru 8.943 8.431 12.574", "Al 7.453 6.323 12.574", "Ru 8.965 10.539 14.665", "Al 7.443 8.435 14.695", "Ru 8.943 12.647 16.771", "Al 7.496 10.539 16.701", "Ru 9.176 14.755 18.920", "Al 7.538 12.793 18.879", "Al 0.000 14.755 18.990"]}}, "clean_slab_r2SCAN": {"work_function_eV": 4.8, "moment_muB_per_cell": 2.61, "largest_move_from_the_crystal's_sites_ang": 0.04}, "rigid_opening_with_guests_r2SCAN": {"columns": ["opening_ang", "energy_J_per_m2", "traction_GPa", "largest_moment_muB"], "rows": ["0 | 0.0 | -0.11 | –", "0.25 | 0.363 | 25.5 | –", "0.45 | 0.957 | 32.7 | –", "0.55 | 1.287 | 33.4 | 0.22", "0.65 | 1.618 | 32.8 | 0.27", "0.9 | 2.384 | 28.0 | 0.35", "1.4 | 3.468 | 16.0 | 0.4", "2.2 | 4.26 | 5.52 | 0.41", "apart | 4.624 | – | 0.41"]}, "rigid_opening_clean_r2SCAN": {"columns": ["opening_ang", "energy_J_per_m2", "traction_GPa", "largest_moment_muB"], "rows": ["0 | 0.0 | 0.04 | –", "0.25 | 0.389 | 27.1 | –", "0.45 | 1.019 | 34.6 | –", "0.53 | 1.299 | 35.3 | –", "0.65 | 1.712 | 34.2 | 0.27", "0.9 | 2.511 | 29.4 | 0.34", "1.4 | 3.653 | 16.9 | 0.35", "2.2 | 4.492 | 5.88 | 0.33", "apart | 4.876 | – | 0.32"]}, "notes_on_the_results": {"doubts": ["From either of two starts, a single point for PBEsol's value kept under half the moments of the state that it repeats, so it may be another magnetic state's.", "From either of two starts, a single point for RPBE's value kept under half the moments of the state that it repeats, so it may be another magnetic state's.", "r²SCAN gave the host's atoms at the faces moments of up to 0.41 μB, though the crystal isn't a magnet. It tends to overstate metals' magnetism."]}, "run_times": ["r²SCAN relaxation of the crystal, in VASP (2 atoms): 242 s on 16 vCPUs (AMD EPYC).", "a search of cuts and their faces on the learned potential PET-MAD (14 atoms): 96 s on 16 vCPUs (AMD EPYC).", "r²SCAN relaxation of a slab, in VASP, 2 runs (14 atoms): 678 to 755 s each on 16 vCPUs (AMD EPYC, Intel Xeon).", "r²SCAN relaxation of a slab, from a shake, in VASP (14 atoms): 1,520 s on 16 vCPUs (AMD EPYC).", "a search of faces in a wider cell on the learned potential PET-MAD (56 atoms): 302 s on 16 vCPUs (AMD EPYC).", "r²SCAN relaxation of a slab, in VASP, 2 runs (56 atoms): 4,438 to 5,202 s each on 32 vCPUs (AMD EPYC, Intel Xeon).", "r²SCAN relaxation of a slab, from a shake, in VASP (56 atoms): 13,866 s on 32 vCPUs (AMD EPYC).", "a search of a guest's sites on the learned potential PET-MAD (56 atoms): 127 s on 16 vCPUs (AMD EPYC).", "r²SCAN single point of the closed cell, in VASP, 3 runs (56 atoms): 1,090 to 2,026 s each on 32 vCPUs (AMD EPYC).", "r²SCAN single point of a slab, in VASP, 6 runs (56 atoms): 4,129 to 11,036 s each on 32 vCPUs (AMD EPYC, Intel Xeon).", "r²SCAN single point of a partly opened cut, in VASP, 14 runs (56 atoms): 2,620 to 9,439 s each on 32 vCPUs (AMD EPYC, Intel Xeon).", "PBEsol relaxation of the crystal, in VASP (2 atoms): 28 s on 16 vCPUs (AMD EPYC).", "PBEsol single point of the closed cell, in VASP, 2 runs (56 atoms): 920 to 1,119 s each on 32 vCPUs (AMD EPYC).", "PBEsol single point of a slab, in VASP, 8 runs (56 atoms): 2,849 to 5,931 s each on 32 vCPUs (AMD EPYC, Intel Xeon).", "PBEsol single point of a partly opened cut, in VASP, 3 runs (56 atoms): 1,486 to 3,275 s each on 32 vCPUs (AMD EPYC).", "RPBE relaxation of the crystal, in VASP (2 atoms): 31 s on 16 vCPUs (AMD EPYC).", "RPBE single point of the closed cell, in VASP, 2 runs (56 atoms): 760 to 1,420 s each on 32 vCPUs (AMD EPYC, Intel Xeon).", "RPBE single point of a slab, in VASP, 8 runs (56 atoms): 4,044 to 8,569 s each on 32 vCPUs (AMD EPYC, Intel Xeon).", "RPBE single point of a partly opened cut, in VASP, 3 runs (56 atoms): 1,496 to 8,038 s each on 32 vCPUs (AMD EPYC).", "r²SCAN+rVV10 single point of the closed cell, in VASP, 2 runs (56 atoms): 1,732 to 1,974 s each on 32 vCPUs (AMD EPYC, Intel Xeon).", "r²SCAN+rVV10 single point of a slab, in VASP, 6 runs (56 atoms): 3,779 to 10,518 s each on 32 vCPUs (AMD EPYC, Intel Xeon).", "r²SCAN+rVV10 single point of a partly opened cut, in VASP, 2 runs (56 atoms): 1,692 to 5,381 s each on 32 vCPUs (Intel Xeon).", "r²SCAN relaxation of the crystal with its guest, in VASP (56 atoms): 3,420 s on 32 vCPUs (AMD EPYC)."]}